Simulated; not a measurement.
{"series": "Defects on a site of Y in bixbyite Y2O3, at the charge -1", "what_changes": "the guest", "about": "These values are gathered from the members' own records, and the series may have further members that aren't given here. A pair of members is compared in the methods that have both. The methods disagree on it if two put it in opposite orders, each by more than any stated margin, and it's otherwise too close to tell if one is within that margin. Signs are counted likewise. A percentage is null where the mean size is within the margin. Agreement between methods doesn't show that they're right.", "quantities": [{"quantity": "the relaxation volume with the Fermi level tied to the valence band's edge, in Å³", "methods_and_checks": ["Plane-wave PAW DFT, from supercells' stresses, with each method on its own lattice. Against measurements, and as a share of their mean size, HSE06 missed the volumes of 12 dopants in Si, Ge, GaAs and diamond by 20% on average, the pressure shifts of 16 levels in Si, Ge, GaAs and InP by 19%, and the traceless dipoles of 6 defects in Si and diamond by 26%, with every clear sign right. Most of those levels' shifts are largely the band's own. No other host was checked, and so no oxide or nitride."], "members": [{"member": "Al on a site of Y", "HSE06": -9.6, "DD-r²SCAN": -10.0, "r²SCAN": -9.9}, {"member": "Ca on a site of Y", "HSE06": 3.2, "DD-r²SCAN": 3.0, "r²SCAN": 2.8}, {"member": "Co on a site of Y", "HSE06": -5.4, "DD-r²SCAN": -5.8, "r²SCAN": -6.2}, {"member": "Cu on a site of Y", "HSE06": -2.6, "DD-r²SCAN": -3.5, "r²SCAN": -3.0}, {"member": "Fe on a site of Y", "HSE06": -4.4, "DD-r²SCAN": -4.7, "r²SCAN": -5.2}, {"member": "Ge on a site of Y", "HSE06": 5.9, "DD-r²SCAN": 5.9, "r²SCAN": 5.6}, {"member": "Hf on a site of Y", "HSE06": -0.3, "DD-r²SCAN": -0.9, "r²SCAN": -1.0}, {"member": "Mn on a site of Y", "HSE06": -2.5, "DD-r²SCAN": -2.8, "r²SCAN": -3.3}, {"member": "Ni on a site of Y", "HSE06": -6.7, "DD-r²SCAN": -7.2, "r²SCAN": -7.5, "HSEsol": -7.3}, {"member": "Sc on a site of Y", "HSE06": -4.4, "DD-r²SCAN": -4.5, "r²SCAN": -4.6, "HSEsol": -4.5}, {"member": "Si on a site of Y", "HSE06": -0.1, "DD-r²SCAN": -0.8, "r²SCAN": -0.7}, {"member": "Sn on a site of Y", "HSE06": 7.9, "DD-r²SCAN": 6.5, "r²SCAN": 7.2}, {"member": "Ti on a site of Y", "HSE06": -3.3, "DD-r²SCAN": -3.1, "r²SCAN": -4.2}, {"member": "Zn on a site of Y", "HSE06": -5.0, "DD-r²SCAN": -5.8, "r²SCAN": -5.8}, {"member": "Zr on a site of Y", "HSE06": 0.1, "DD-r²SCAN": -0.2, "r²SCAN": -0.3}, {"member": "vanadium on a site of Y", "HSE06": -4.7, "DD-r²SCAN": -4.7, "r²SCAN": -5.4}], "agreement": {"margin": 0.7, "all methods": {"on_each_member's_sign": {"agree": 13, "disagree": 0, "too_close_to_tell": 3}, "on_each_pair's_order": {"agree": 104, "disagree": 0, "too_close_to_tell": 16}}, "DD-r²SCAN against HSE06": {"on_each_member's_sign": {"agree": 13, "disagree": 0, "too_close_to_tell": 3}, "on_each_pair's_order": {"agree": 105, "disagree": 0, "too_close_to_tell": 15}, "mean_difference": -0.419, "mean_absolute_difference_as_percent_of_the_mean_size": 10.7, "mean_absolute_difference_in_changes_between_members_as_percent_of_their_mean_size": 8.6}, "r²SCAN against HSE06": {"on_each_member's_sign": {"agree": 13, "disagree": 0, "too_close_to_tell": 3}, "on_each_pair's_order": {"agree": 106, "disagree": 0, "too_close_to_tell": 14}, "mean_difference": -0.6, "mean_absolute_difference_as_percent_of_the_mean_size": 14.5, "mean_absolute_difference_in_changes_between_members_as_percent_of_their_mean_size": 5.0}, "HSEsol against HSE06": {"on_each_member's_sign": {"agree": 2, "disagree": 0}, "on_each_pair's_order": {"agree": 1, "disagree": 0}, "mean_difference": -0.35, "mean_absolute_difference_as_percent_of_the_mean_size": 6.3, "mean_absolute_difference_in_changes_between_members_as_percent_of_their_mean_size": 21.7}}}]}